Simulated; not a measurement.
{"reaction": "RhCp(CO) + SiH2Cl2 → RhH(SiHCl2)Cp(CO)", "what": "Oxidative addition in the gas: the metal inserts into the Si–H bond of SiH2Cl2.", "abbreviations": {"Cp": "cyclopentadienyl, C5H5"}, "about": "One reaction of two uncharged molecules in the gas. The first is a precursor for atomic layer or chemical vapour deposition, a fragment of one or the product of its earlier exchanges, and the other a co-reactant, etchant, by-product or radical that it may meet. Such reactions run where doses overlap, and are only analogues of those on a surface. The reaction was listed by rule, so the same pair may react faster in another way, and its molecules may never have been made. Each is taken as a monomer, though some, such as BH3 and many of Al's, dimerise. Formulas show which atoms are joined, and no multiple bonds.", "method": {"program": "PySCF 2.15.1, in Gaussian basis sets with density fitting. Elements beyond Kr have scalar-relativistic core potentials, and lighter ones no relativity.", "search": "The learned potential OrbMol-v2 searched each molecule's shapes, conformers and spins. It sought the path from random guesses with the bonds half made, and by drawing the free molecules together, and followed each saddle down on both sides. Isomers of one complex are taken to interconvert freely.", "structures": "The lowest few forms of each molecule and the lowest path's saddles were relaxed in ωB97X-D3(BJ), in def2-TZVP with def2-SVP on C and H. So were that path's intermediates, and the reactants' complex and the deepest one where the potential binds them by over 34 kJ/mol, in one whole spin. That functional also gave the harmonic vibrations (by finite differences), the dipoles, the Mayer bond orders and the Hirshfeld charges, whose free atoms are spherical, spin-restricted Hartree–Fock ones.", "energies": "Single points on those structures in def2-TZVPD, with no counterpoise correction. ωB97M-V is the main method, and each molecule has the spin that is lowest in it. Open shells are unrestricted, and so is a singlet saddle, pair's complex or molecule with a partly filled d shell, where ωB97X-D3(BJ) finds that lower. Those states were tested for stability only in that functional, from which the others start. The d⁰ molecules of Cr, Ru and Os were tested too, unless a doubt says otherwise, but are taken as open shells only where all four functionals prefer that by 8 kJ/mol or more, since exact exchange favours it. Other singlet molecules are restricted and untested. r²SCAN has no exact exchange, and usually puts barriers too low. Spin–orbit coupling is left out, but for the levels of free O, OH and halogen atoms, which are from separate first-order PBE0 runs in our DFT code.", "thermal_terms": "Ideal gases at 1 bar, of rigid rotors with unscaled harmonic vibrations, each in one conformer. The entropy of modes under about 100 cm⁻¹ is damped by Grimme's formula. All the methods share these terms.", "rates": "Transition-state theory from the free reactants over each saddle, with Eckart's tunnelling. That is in series with their meeting, as hard spheres 5 Å across, and with the products' parting, by detailed balance with such a meeting (or for a single product, with its falling apart at kT/h). They're forward rates, in the limit of high pressure, with any complex in a steady state. An error of 10 kJ/mol changes one eightfold at 300 °C. The shared entropies' error can be tenfold too, and isn't in the spread."}, "known_errors": ["Against measurements on small molecules, ωB97M-V missed three of our five marks. Its reaction enthalpies are off by 7 kJ/mol on average (8%) in 27 cases with no transition metal, which passed, and by 20 (24%) in 14 with one, which missed. Its 16 rates of abstraction are off threefold on average, which passed. Its 12 other rates are off twentyfold, and their changes between like cases by 106%, which missed. The worst are its only two of transition metals: Ti(NMe2)4 with NH3 is ten million times too slow, for no known reason, and Fe(CO)4 with H2, which changes spin, 20,000 times too fast. Its 20 activation energies are off by 7 kJ/mol (42%), which missed. In that order CCSD(T), which lacks that Ti case, is off by 6%, 16%, elevenfold, eightfold and 21%. Four more cases have no calculated rate. Nearly all the rates are of silanes and germanes, and none is of Mo, W, Ru, Rh or Ir, nor of an exchange between centres, a silylation, an addition to an oxo or a transfer of O.", "In 47 random cases with a rate, most of them small, a separate search from other random starts gave one over ten times higher in 1 (2%), by 300,000 times, and over ten times lower in 2.", "DFT refines only the potential's lowest saddle for a stage, unless that fails. "], "molecules": {"RhCp(CO)": {"spin": "singlet", "other_spins_over_it_kJ_mol": {"triplet": {"ωB97M-V": 2.1, "PW6B95-D3(BJ)": 2.7, "PBE0-D3(BJ)": -0.2, "r²SCAN-D4": -1.4}}, "charges_e": ["Rh +0.22"], "dipole_D": 2.07, "symmetry_number": 1}, "SiH2Cl2": {"spin": "singlet", "reacting_bonds": ["Si–H 1.47 Å, order 0.94"], "charges_e": ["Si +0.35"], "dipole_D": 1.23, "symmetry_number": 2}, "RhH(SiHCl2)Cp(CO)": {"spin": "singlet", "reacting_bonds": ["Rh–Si 2.27 Å, order 0.92", "Rh–H 1.56 Å, order 0.79"], "charges_e": ["Rh +0.24"], "dipole_D": 4.18, "symmetry_number": 1}}, "the_parted_bond_in_the_product": "Si–H 2.35 Å, order 0.12", "reaction_enthalpy_at_298_K_kJ_mol": {"ωB97M-V": -228.1, "PW6B95-D3(BJ)": -219.5, "PBE0-D3(BJ)": -236.5, "r²SCAN-D4": -247.0, "range": "27.5 kJ/mol, 12% of their mean size", "signs": "agree"}, "of_which_zero_point_kJ_mol": 8.7, "reaction_entropy_at_298_K_J_mol_K": -183.1, "ωB97M-V_reaction_free_energy_at_1_bar_kJ_mol": {"100 °C": -159.1, "200 °C": -139.7, "300 °C": -120.5, "400 °C": -101.3}, "paths": [{"whole_spin": "singlet", "tries": 80, "path": "The lowest found. A lower one may exist.", "stages": [{"no_barrier": "On the potential the free reactants can fall together into the product with no barrier. ωB97X-D3(BJ) single points at 22 places on that approach, from +5 to -253 kJ/mol over those molecules in their lowest spins, show none over 4 kJ/mol, though one between two of them wouldn't show, and that functional and basis tend to bind more than ωB97M-V does."}], "lowest_complexes_found": [{"what": "the reactants' complex", "enthalpy_over_the_free_reactants_at_298_K_kJ_mol": {"ωB97M-V": -83.7, "PW6B95-D3(BJ)": -86.9, "PBE0-D3(BJ)": -91.4, "r²SCAN-D4": -96.1, "range": "12.4 kJ/mol, 14% of their mean size", "signs": "agree"}, "entropy_at_298_K_J_mol_K": -173.8, "parting": ["Si–H 1.47 Å, order 0.92"], "forming": ["Rh–Si 2.64 Å, order 0.40", "Rh–H 2.96 Å, order 0.03"], "other_bonds_between_the_two": ["Rh–Cl 2.39 Å, order 0.48"], "charge_on_the_first_reactants_atoms_e": 0.11}]}], "rates": {"no_saddle": "The methods enter only by the reaction's free energy, so their agreement says nothing of the rate's error.", "°C": [100, 200, 300, 400], "log10_rate_constant_cm3_per_molecule_and_s": {"hard spheres": [-9.6, -9.5, -9.5, -9.4]}, "ωB97M-V_log10_chance_per_collision": [0.0, 0.0, 0.0, 0.0], "ωB97M-V_limited_at_300_°C_by": "the reactants' meeting, so this is only a ceiling, and the need to line up can make the real rate far lower"}, "doubts": ["A single product has to lose its energy in collisions, so at a reactor's low pressure the rate can be far lower, or the product may fall apart in another way."], "run_times": ["search over shapes, conformers and spins, with the learned potential OrbMol-v2, 3 runs (5 to 18 atoms): 13 to 91 s each on 4 vCPUs (Intel Xeon).", "ωB97X-D3(BJ) relaxations and vibrations, and single points in four functionals, in PySCF (13 atoms): 1,894 s on 8 vCPUs (AMD EPYC).", "ωB97X-D3(BJ) relaxations and vibrations, and single points in four functionals, in PySCF (5 atoms): 66 s on 4 vCPUs (AMD EPYC).", "ωB97X-D3(BJ) relaxations and vibrations, and single points in four functionals, in PySCF (18 atoms): 2,091 s on 16 vCPUs (AMD EPYC).", "search for a reaction's path, with the learned potential OrbMol-v2 (18 atoms): 380 s on 16 vCPUs (AMD EPYC).", "ωB97X-D3(BJ) single points along a path, in PySCF (18 atoms): 1,115 s on 16 vCPUs (AMD EPYC).", "ωB97X-D3(BJ) relaxation of a complex, its vibrations, and single points in four functionals, in PySCF (18 atoms): 1,416 s on 16 vCPUs (AMD EPYC)."]}